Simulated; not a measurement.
{"material": "P6₃/mmc MoTe₂(0001) on P2₁/c La₂SiO₅(10-1)", "family": "junctions of semiconductors and insulators", "design": {"substrate": "La2SiO5", "film": "MoTe2", "fit": 1}, "method": "One abrupt interface between two stoichiometric slabs in vacuum, at 0 K, with the film strained to the substrate. Indices are on the axes of each space group's standard setting. Each crystal was relaxed beforehand in r²SCAN+rVV10 in VASP. The learned potential PET-MAD ranked its faces and endings, and with D3 chose the arrangement, and but for magnetic metals and some other magnets set the film's thinning and inner displacements and each slab's far face, which DFT holds as they are. r²SCAN+rVV10 in our DFT code (PAW, 480 eV, dipole correction) relaxed up to 6 Å on each side of the interface, and the same atoms of each slab alone, for up to three pairs of endings. The values are those of the pair with the highest work of separation less the cost of its two cuts, which is the potential's less what the bare slabs gain in DFT. Band edges are those of the unstrained bulk crystals in HSE06, plus any spin–orbit shift from r²SCAN in VASP, lined up by the atoms' potentials in each slab's middle, and followed to the interface along any field there.", "check_against_measurements": {"summary": "The valence offsets were compared with published measurements on 103 pairs, whatever face was measured, and the conduction offsets on 40, many of them derived from measured gaps. They were 0.91 and 0.93 eV off (root mean square). Half of the valence offsets were within 0.38 eV, but 19 missed by over 1 eV, and the worst by 3.9 eV. Sorted afterwards, those with a face that is said to be made neutral by a partly filled plane, or with a warning of a field, did no better than predicting no change, and those with a gap of over 6 eV were about 1.2 eV off. The work and the dipole are unchecked. About a fifth of the library was added after this comparison: most of its magnets, ordered alloys and semimetals, every crystal of over 24 atoms, and those with Pr, Nd or a noble gas.", "properties": {"valence offset": {"bar": "missed, with a mean error in a change of 0.92 eV, against a bar of 0.35 and 1.76 for predicting no change", "least_change_taken_as_resolved": "0.95 eV"}, "conduction offset": {"bar": "missed, with a mean error in a change of 0.70 eV, against a bar of 0.35 and 1.42 for predicting no change", "least_change_taken_as_resolved": "0.95 eV"}}}, "warnings": ["Only those faces of La₂SiO₅ that have small cells were tried, so it may have one of lower energy.", "Nothing tests how far the two crystals would react in time, or whether this interface could be grown. Other faces, endings or oxygen contents can give very different values."], "substrate": {"formula": "La2SiO5", "space_group": "P2_1/c", "lattice_lengths_A": [9.279, 7.502, 7.012], "face": "(10-1)", "cells_in_the_ending": 1, "outer_planes_before_relaxing": "O₂, O₃ at 0.4 Å, La₂Si at 1.0 Å, La₂Si at 1.3 Å", "on_the_relaxed_bare_face": "each element's outermost atom lies at a depth of 0.0 Å for O, 0.9 Å for La and 1.0 Å for Si", "hse06_gap_eV": 6.24, "r2scan_rvv10_gap_without_spin_orbit_coupling_eV": 5.07, "spin_orbit_coupling_included": true, "bare_ionisation_energy_eV": 6.97, "bare_electron_affinity_eV": 0.72}, "film": {"formula": "MoTe2", "space_group": "P6_3/mmc", "lattice_lengths_A": [3.546, 3.546, 14.239], "face": "(0001)", "cells_in_the_ending": 1, "outer_planes_before_relaxing": "Te, Mo at 1.8 Å", "on_the_relaxed_bare_face": "each element's outermost atom lies at a depth of 0.0 Å for Te and 1.8 Å for Mo", "note": "The lattice lengths are the unstrained crystal's, and the bare levels the strained film's.", "hse06_gap_eV": 1.21, "r2scan_rvv10_gap_without_spin_orbit_coupling_eV": 0.9, "spin_orbit_coupling_included": true, "bare_ionisation_energy_eV": 5.04, "bare_electron_affinity_eV": 3.83}, "fit": "14 cells of MoTe₂(0001) on 2 of La₂SiO₅(10-1), with [5-720] along [111], in 145.3 Å² and 360 atoms; the film is strained by −0.3% and −4.4% in the plane and +2.0% along its normal", "values": {"valence_offset_eV": 1.88, "conduction_offset_eV": -3.15, "work_of_separation_J_per_m2": 0.37, "shortest_distance_across_A": 3.03, "interface_dipole_eV": -0.04, "alignment": "straddling (type I), with the lower conduction edge in MoTe₂ and the higher valence edge in MoTe₂"}, "standard_errors": {}, "definitions": {"valence_offset_eV": "The film's valence edge less the substrate's.", "conduction_offset_eV": "The film's conduction edge less the substrate's.", "work_of_separation_J_per_m2": "The energy to part the interface into two relaxed slabs, with the film still strained.", "shortest_distance_across_A": "The shortest distance between an atom of the substrate and one of the film.", "interface_dipole_eV": "How far joining raises the film's levels against the substrate's, from where a common vacuum level puts them."}, "search": ["the learned potential PET-MAD, with D3's dispersion, relaxed 32 placings, and has a work of separation of 0.43 J/m² for this one", "La₂SiO₅ ends, before relaxing and in one cell of its face, in O₂, O₃ at 0.4 Å, La₂Si at 1.0 Å, La₂Si at 1.3 Å", "MoTe₂ ends, before relaxing and in one cell of its face, in Te, Mo at 1.8 Å"], "other_endings": [], "bonding": "shortest distance across 3.03 Å (Te–O, the film's atom first); contacts within 1.17 times their covalent radii and 0.7 Å of both atoms' shortest: Te–La 2.1 per nm² at 3.58–3.72 Å", "structure": {"cell_A": [[7.502, 9.682, 0.0], [-7.502, 9.682, 0.0], [0.0, 0.0, 60.48]], "symbols": "O O O O O La La Si Si La La O O O O O O O O O O La La Si Si La La O O O O O O O O O O La La Si Si La La O O O O O O O O O O La La Si Si La La O O O O O O O O O O La La Si Si La La O O O O O O O O O O La La Si Si La La O O O O O O O O O O La La Si Si La La O O O O O O O O O O La La Si Si La La O O O O O O O O O O La La Si Si La La O O O O O O O O O O La La Si Si La La O O O O O O O O O O La La Si Si La La O O O O O O O O O O La La Si Si La La O O O O O Te Mo Te Te Mo Te Te Mo Te Te Mo Te Te Mo Te Te Mo Te Te Mo Te Te Mo Te Te Mo Te Te Mo Te Te Mo Te Te Mo Te Te Mo Te Te Mo Te Te Mo Te Te Mo Te Te Mo Te Te Mo Te Te Mo Te Te Mo Te Te Mo Te Te Mo Te Te Mo Te Te Mo Te Te Mo Te Te Mo Te Te Mo Te Te Mo Te Te Mo Te Te Mo Te Te Mo Te Te Mo Te Te Mo Te Te Mo Te Te Mo Te Te Mo Te Te Mo Te Te Mo Te Te Mo Te Te Mo Te Te Mo Te Te Mo Te Te Mo Te Te Mo Te Te Mo Te Te Mo Te Te Mo Te Te Mo Te Te Mo Te Te Mo Te Te Mo Te Te Mo Te Te Mo Te Te Mo Te Te Mo Te Te Mo Te", "substrate_atoms": 192, "positions_from_the_learned_potential_A": [[0.63, 5.78, 7.26], [-3.57, 12.01, 7.54], [2.77, 9.48, 7.69], [-1.84, 14.14, 7.82], [6.58, 9.47, 7.92], [2.7, 4.43, 8.1], [0.91, 8.07, 8.18], [-0.51, 14.91, 8.3], [-4.39, 10.9, 8.4], [4.74, 8.19, 8.6], [-1.31, 11.77, 8.58], [2.89, 6.65, 8.88], [-5.67, 11.68, 9.0], [-0.93, 16.27, 9.15], [0.35, 4.16, 9.21], [-3.24, 10.45, 9.52], [3.22, 4.27, 10.38], [-0.32, 10.56, 10.68], [0.99, 8.15, 10.68], [-1.89, 12.68, 10.85], [4.7, 7.98, 10.94], [1.1, 2.95, 11.2], [2.81, 6.58, 11.33], [-3.17, 13.41, 11.48], [0.56, 9.49, 11.55], [-0.93, 16.3, 11.69], [-2.6, 10.26, 11.82], [0.97, 5.25, 12.09], [-5.66, 10.23, 12.18], [-2.76, 14.76, 12.31], [-4.03, 12.35, 12.38], [-0.53, 18.6, 12.64], [0.53, 2.81, 13.57], [4.03, 9.06, 13.83], [2.76, 6.65, 13.9], [-1.86, 11.17, 14.04], [-0.95, 16.17, 14.12], [-4.91, 11.18, 14.41], [0.94, 5.1, 14.52], [-0.58, 11.94, 14.66], [3.17, 8.0, 14.74], [-2.82, 14.84, 14.87], [6.35, 8.77, 14.99], [2.8, 3.77, 15.28], [1.89, 8.77, 15.36], [-0.99, 13.29, 15.49], [0.28, 1.21, 15.56], [4.28, 7.45, 15.82], [-4.28, 11.03, 16.76], [-0.28, 17.27, 17.02], [0.99, 5.19, 17.09], [-1.89, 9.71, 17.22], [-2.8, 14.71, 17.31], [-6.35, 9.71, 17.59], [2.82, 3.64, 17.71], [-3.17, 10.48, 17.84], [0.58, 6.54, 17.93], [-0.94, 13.38, 18.06], [4.91, 7.3, 18.17], [0.95, 2.31, 18.46], [1.86, 7.31, 18.54], [-2.76, 11.83, 18.68], [3.47, 9.42, 18.75], [-0.53, 15.67, 19.01], [0.53, 9.56, 19.94], [4.03, 6.09, 20.2], [2.81, 3.68, 20.3], [5.67, 8.24, 20.4], [-0.94, 13.22, 20.49], [2.59, 8.2, 20.76], [0.94, 2.18, 20.91], [6.94, 8.99, 21.03], [3.2, 5.04, 21.13], [-2.79, 11.88, 21.27], [-1.08, 15.51, 21.37], [-4.69, 10.51, 21.67], [1.9, 5.75, 21.75], [-0.97, 10.31, 21.91], [0.32, 7.89, 21.86], [-3.18, 14.2, 22.22], [3.24, 7.97, 23.05], [-0.24, 14.33, 23.36], [0.97, 2.24, 23.44], [-1.79, 16.45, 23.55], [-2.82, 11.83, 23.73], [1.3, 6.67, 24.03], [-4.71, 10.33, 24.04], [4.42, 7.53, 24.13], [0.46, 3.56, 24.28], [-0.88, 10.41, 24.45], [-2.55, 14.05, 24.5], [0.93, 8.96, 24.65], [1.7, 4.39, 24.88], [4.76, 8.97, 24.81], [3.63, 6.42, 25.02], [-0.52, 12.72, 25.3], [0.63, 15.47, 7.26], [3.93, 12.01, 7.54], [-4.74, 9.48, 7.69], [-1.84, 4.46, 7.82], [-0.92, 9.47, 7.92], [2.7, 14.11, 8.1], [0.91, 17.75, 8.18], [-0.51, 5.23, 8.3], [3.11, 10.9, 8.4], [-2.77, 8.19, 8.6], [-1.31, 2.09, 8.58], [-4.62, 6.65, 8.88], [1.83, 11.68, 9.0], [-0.93, 6.59, 9.15], [0.35, 13.84, 9.21], [4.26, 10.45, 9.52], [3.22, 13.95, 10.38], [-0.32, 0.87, 10.68], [0.99, 17.84, 10.68], [-1.89, 2.99, 10.85], [-2.8, 7.98, 10.94], [1.1, 12.64, 11.2], [-4.69, 6.58, 11.33], [4.33, 13.41, 11.48], [-6.94, 9.49, 11.55], [-0.93, 6.62, 11.69], [4.9, 10.26, 11.82], [0.97, 14.93, 12.09], [1.84, 10.23, 12.18], [-2.76, 5.08, 12.31], [3.47, 12.35, 12.38], [-0.53, 8.92, 12.64], [0.53, 12.5, 13.57], [-3.47, 9.06, 13.83], [-4.74, 6.65, 13.9], [5.65, 11.17, 14.04], [-0.95, 6.49, 14.12], [2.6, 11.18, 14.41], [0.94, 14.78, 14.52], [-0.58, 2.26, 14.66], [-4.34, 8.0, 14.74], [-2.82, 5.16, 14.87], [-1.15, 8.77, 14.99], [2.8, 13.45, 15.28], [-5.61, 8.77, 15.36], [-0.99, 3.61, 15.49], [0.28, 10.89, 15.56], [-3.22, 7.45, 15.82], [3.22, 11.03, 16.76], [-0.28, 7.59, 17.02], [0.99, 14.87, 17.09], [5.61, 9.71, 17.22], [-2.8, 5.03, 17.31], [1.15, 9.71, 17.59], [2.82, 13.32, 17.71], [4.34, 10.48, 17.84], [0.58, 16.22, 17.93], [-0.94, 3.7, 18.06], [-2.6, 7.3, 18.17], [0.95, 11.99, 18.46], [-5.65, 7.31, 18.54], [4.74, 11.83, 18.68], [-4.03, 9.42, 18.75], [-0.53, 5.98, 19.01], [-6.97, 9.56, 19.94], [-3.47, 6.1, 20.19], [2.78, 13.38, 20.29], [-1.86, 8.26, 20.4], [-0.96, 3.53, 20.48], [-4.89, 8.24, 20.77], [0.95, 11.83, 20.89], [-0.57, 8.98, 21.03], [3.17, 14.74, 21.11], [4.7, 11.89, 21.27], [-1.11, 5.82, 21.4], [2.82, 10.46, 21.64], [1.89, 15.5, 21.71], [6.52, 10.33, 21.89], [0.33, 17.61, 21.89], [-3.23, 4.52, 22.21], [-4.24, 8.07, 23.04], [-0.39, 4.6, 23.34], [0.98, 11.87, 23.4], [-1.83, 6.78, 23.58], [4.59, 11.8, 23.69], [1.31, 16.43, 24.0], [2.78, 10.26, 24.01], [-3.1, 7.58, 24.15], [0.63, 13.24, 24.24], [6.6, 10.39, 24.41], [-2.8, 4.33, 24.52], [-6.54, 9.01, 24.66], [1.98, 13.97, 24.72], [-2.73, 9.0, 24.86], [-3.97, 6.52, 25.02], [-0.69, 2.95, 25.27], [-3.65, 11.04, 53.22], [-4.88, 12.64, 51.4], [-3.65, 11.04, 49.57], [-4.86, 12.62, 46.04], [-3.62, 11.01, 44.22], [-4.86, 12.62, 42.39], [-3.62, 11.02, 38.78], [-4.86, 12.62, 36.96], [-3.63, 11.02, 35.13], [-4.83, 12.56, 31.58], [-3.6, 10.96, 29.75], [-4.83, 12.56, 27.9], [3.32, 4.82, 53.22], [2.08, 6.42, 51.4], [3.32, 4.82, 49.57], [2.1, 6.39, 46.04], [3.34, 4.79, 44.22], [2.11, 6.39, 42.39], [3.34, 4.79, 38.78], [2.1, 6.39, 36.96], [3.34, 4.79, 35.13], [2.15, 6.34, 31.6], [3.35, 4.74, 29.75], [2.11, 6.35, 27.95], [0.11, 6.2, 53.22], [-1.13, 7.8, 51.4], [0.1, 6.2, 49.57], [-1.11, 7.78, 46.04], [0.13, 6.17, 44.22], [-1.11, 7.77, 42.39], [0.13, 6.18, 38.78], [-1.11, 7.78, 36.96], [0.13, 6.18, 35.13], [-1.09, 7.74, 31.6], [0.15, 6.15, 29.79], [-1.07, 7.72, 27.91], [-0.43, 9.66, 53.22], [-1.67, 11.26, 51.4], [-0.43, 9.66, 49.57], [-1.65, 11.23, 46.04], [-0.41, 9.63, 44.22], [-1.64, 11.23, 42.39], [-0.41, 9.63, 38.78], [-1.65, 11.24, 36.96], [-0.41, 9.63, 35.13], [-1.62, 11.17, 31.58], [-0.37, 9.57, 29.76], [-1.62, 11.17, 27.96], [-0.97, 13.12, 53.22], [-2.2, 14.72, 51.4], [-0.97, 13.12, 49.57], [-2.18, 14.69, 46.04], [-0.94, 13.09, 44.22], [-2.18, 14.69, 42.39], [-0.94, 13.09, 38.78], [-2.18, 14.69, 36.96], [-0.95, 13.09, 35.13], [-2.16, 14.63, 31.58], [-0.9, 13.03, 29.77], [-2.14, 14.64, 27.97], [-1.5, 16.57, 53.22], [4.76, 8.49, 51.4], [-1.5, 16.58, 49.57], [4.78, 8.47, 46.04], [-1.48, 16.55, 44.22], [4.78, 8.47, 42.39], [-1.48, 16.55, 38.78], [4.78, 8.47, 36.96], [-1.48, 16.55, 35.13], [4.82, 8.41, 31.58], [-1.43, 16.5, 29.77], [4.81, 8.4, 27.97], [2.78, 8.28, 53.22], [1.55, 9.88, 51.4], [2.78, 8.28, 49.57], [1.57, 9.85, 46.04], [2.81, 8.25, 44.22], [1.57, 9.85, 42.39], [2.81, 8.25, 38.78], [1.57, 9.85, 36.96], [2.8, 8.25, 35.13], [1.6, 9.8, 31.59], [2.83, 8.2, 29.78], [1.62, 9.82, 27.95], [2.25, 11.73, 53.22], [1.01, 13.33, 51.4], [2.25, 11.74, 49.57], [1.03, 13.31, 46.04], [2.27, 11.71, 44.22], [1.03, 13.31, 42.39], [2.27, 11.71, 38.78], [1.03, 13.31, 36.96], [2.27, 11.71, 35.13], [1.07, 13.25, 31.6], [2.32, 11.66, 29.79], [1.09, 13.26, 27.98], [1.71, 15.19, 53.22], [0.48, 16.79, 51.4], [1.71, 15.19, 49.57], [0.5, 16.77, 46.04], [1.74, 15.16, 44.22], [0.5, 16.76, 42.39], [1.73, 15.17, 38.78], [0.49, 16.77, 36.96], [1.73, 15.17, 35.13], [0.53, 16.72, 31.6], [1.77, 15.11, 29.79], [0.55, 16.7, 27.94], [-6.32, 8.97, 53.22], [-0.06, 0.89, 51.4], [-6.33, 8.97, 49.57], [-0.04, 0.86, 46.04], [-6.3, 8.94, 44.22], [-0.04, 0.86, 42.39], [-6.3, 8.94, 38.78], [-0.04, 0.86, 36.96], [-6.3, 8.94, 35.13], [0.01, 0.82, 31.58], [-6.27, 8.88, 29.76], [-0.01, 0.8, 27.95], [0.64, 2.74, 53.22], [-0.6, 4.34, 51.4], [0.64, 2.75, 49.57], [-0.58, 4.32, 46.04], [0.67, 2.72, 44.22], [-0.57, 4.32, 42.39], [0.66, 2.72, 38.78], [-0.58, 4.32, 36.96], [0.66, 2.72, 35.13], [-0.52, 4.26, 31.59], [0.71, 2.67, 29.75], [-0.54, 4.31, 27.98], [5.46, 10.35, 53.22], [4.23, 11.95, 51.4], [5.46, 10.35, 49.57], [4.25, 11.92, 46.04], [5.49, 10.32, 44.22], [4.25, 11.92, 42.39], [5.48, 10.32, 38.78], [4.25, 11.93, 36.96], [5.48, 10.33, 35.13], [4.29, 11.86, 31.62], [5.52, 10.28, 29.77], [4.29, 11.88, 27.94], [-2.57, 4.13, 53.22], [-3.81, 5.73, 51.4], [-2.57, 4.13, 49.57], [-3.79, 5.7, 46.04], [-2.55, 4.1, 44.22], [-3.79, 5.7, 42.39], [-2.55, 4.1, 38.78], [-3.79, 5.7, 36.96], [-2.55, 4.1, 35.13], [-3.74, 5.66, 31.6], [-2.51, 4.04, 29.8], [-3.75, 5.63, 27.99], [-3.11, 7.58, 53.22], [-4.35, 9.19, 51.4], [-3.11, 7.59, 49.57], [-4.33, 9.16, 46.04], [-3.09, 7.56, 44.22], [-4.32, 9.16, 42.39], [-3.09, 7.56, 38.78], [-4.33, 9.16, 36.96], [-3.09, 7.56, 35.13], [-4.3, 9.11, 31.58], [-3.04, 7.52, 29.76], [-4.3, 9.11, 27.92]], "relaxed_positions_A": [[0.63, 5.78, 7.26], [-3.57, 12.01, 7.54], [2.77, 9.48, 7.69], [-1.84, 14.14, 7.82], [6.58, 9.47, 7.92], [2.7, 4.43, 8.1], [0.91, 8.07, 8.18], [-0.51, 14.91, 8.3], [-4.39, 10.9, 8.4], [4.74, 8.19, 8.6], [-1.31, 11.77, 8.58], [2.89, 6.65, 8.88], [-5.67, 11.68, 9.0], [-0.93, 16.27, 9.15], [0.35, 4.16, 9.21], [-3.24, 10.45, 9.52], [3.22, 4.27, 10.38], [-0.32, 10.56, 10.68], [0.99, 8.15, 10.68], [-1.89, 12.68, 10.85], [4.7, 7.98, 10.94], [1.1, 2.95, 11.2], [2.81, 6.58, 11.33], [-3.17, 13.41, 11.48], [0.56, 9.49, 11.55], [-0.93, 16.3, 11.69], [-2.6, 10.26, 11.82], [0.97, 5.25, 12.09], [-5.66, 10.23, 12.18], [-2.76, 14.76, 12.31], [-4.03, 12.35, 12.38], [-0.53, 18.6, 12.64], [0.53, 2.81, 13.57], [4.03, 9.06, 13.83], [2.76, 6.65, 13.9], [-1.86, 11.17, 14.04], [-0.95, 16.17, 14.12], [-4.91, 11.18, 14.41], [0.94, 5.1, 14.52], [-0.58, 11.94, 14.66], [3.17, 8.0, 14.74], [-2.82, 14.84, 14.87], [6.35, 8.77, 14.99], [2.8, 3.77, 15.28], [1.89, 8.77, 15.36], [-0.99, 13.29, 15.49], [0.28, 1.21, 15.56], [4.28, 7.45, 15.82], [-4.28, 11.03, 16.76], [-0.28, 17.27, 17.02], [0.99, 5.19, 17.09], [-1.89, 9.71, 17.22], [-2.8, 14.71, 17.31], [-6.35, 9.71, 17.59], [2.82, 3.64, 17.71], [-3.17, 10.48, 17.84], [0.58, 6.54, 17.93], [-0.94, 13.38, 18.06], [4.91, 7.3, 18.17], [0.95, 2.31, 18.46], [1.86, 7.31, 18.54], [-2.76, 11.83, 18.68], [3.47, 9.42, 18.75], [-0.53, 15.67, 19.01], [0.53, 9.56, 19.94], [4.03, 6.11, 20.21], [2.8, 3.69, 20.3], [5.66, 8.24, 20.42], [-0.94, 13.22, 20.5], [2.59, 8.2, 20.76], [0.93, 2.19, 20.91], [6.94, 9.0, 21.03], [3.2, 5.05, 21.13], [-2.79, 11.91, 21.26], [-1.08, 15.53, 21.37], [-4.69, 10.53, 21.67], [1.9, 5.77, 21.76], [-0.98, 10.32, 21.91], [0.31, 7.89, 21.87], [-3.17, 14.22, 22.21], [3.27, 7.98, 23.07], [-0.23, 14.36, 23.39], [0.97, 2.26, 23.48], [-1.76, 16.47, 23.61], [-2.83, 11.85, 23.74], [1.3, 6.69, 24.02], [-4.7, 10.34, 24.02], [4.43, 7.54, 24.17], [0.43, 3.59, 24.31], [-0.88, 10.43, 24.42], [-2.52, 14.08, 24.49], [0.92, 8.99, 24.64], [1.64, 4.44, 24.94], [4.76, 8.98, 24.86], [3.64, 6.43, 25.06], [-0.5, 12.73, 25.31], [0.63, 15.47, 7.26], [3.93, 12.01, 7.54], [-4.74, 9.48, 7.69], [-1.84, 4.46, 7.82], [-0.92, 9.47, 7.92], [2.7, 14.11, 8.1], [0.91, 17.75, 8.18], [-0.51, 5.23, 8.3], [3.11, 10.9, 8.4], [-2.77, 8.19, 8.6], [-1.31, 2.09, 8.58], [-4.62, 6.65, 8.88], [1.83, 11.68, 9.0], [-0.93, 6.59, 9.15], [0.35, 13.84, 9.21], [4.26, 10.45, 9.52], [3.22, 13.95, 10.38], [-0.32, 0.87, 10.68], [0.99, 17.84, 10.68], [-1.89, 2.99, 10.85], [-2.8, 7.98, 10.94], [1.1, 12.64, 11.2], [-4.69, 6.58, 11.33], [4.33, 13.41, 11.48], [-6.94, 9.49, 11.55], [-0.93, 6.62, 11.69], [4.9, 10.26, 11.82], [0.97, 14.93, 12.09], [1.84, 10.23, 12.18], [-2.76, 5.08, 12.31], [3.47, 12.35, 12.38], [-0.53, 8.92, 12.64], [0.53, 12.5, 13.57], [-3.47, 9.06, 13.83], [-4.74, 6.65, 13.9], [5.65, 11.17, 14.04], [-0.95, 6.49, 14.12], [2.6, 11.18, 14.41], [0.94, 14.78, 14.52], [-0.58, 2.26, 14.66], [-4.34, 8.0, 14.74], [-2.82, 5.16, 14.87], [-1.15, 8.77, 14.99], [2.8, 13.45, 15.28], [-5.61, 8.77, 15.36], [-0.99, 3.61, 15.49], [0.28, 10.89, 15.56], [-3.22, 7.45, 15.82], [3.22, 11.03, 16.76], [-0.28, 7.59, 17.02], [0.99, 14.87, 17.09], [5.61, 9.71, 17.22], [-2.8, 5.03, 17.31], [1.15, 9.71, 17.59], [2.82, 13.32, 17.71], [4.34, 10.48, 17.84], [0.58, 16.22, 17.93], [-0.94, 3.7, 18.06], [-2.6, 7.3, 18.17], [0.95, 11.99, 18.46], [-5.65, 7.31, 18.54], [4.74, 11.83, 18.68], [-4.03, 9.42, 18.75], [-0.53, 5.98, 19.01], [-6.97, 9.56, 19.94], [-3.48, 6.12, 20.19], [2.76, 13.39, 20.28], [-1.86, 8.25, 20.41], [-0.96, 3.54, 20.48], [-4.9, 8.24, 20.76], [0.94, 11.83, 20.89], [-0.57, 8.98, 21.03], [3.15, 14.76, 21.1], [4.69, 11.91, 21.25], [-1.14, 5.84, 21.39], [2.82, 10.46, 21.64], [1.87, 15.52, 21.71], [6.52, 10.34, 21.89], [0.32, 17.62, 21.91], [-3.25, 4.54, 22.2], [-4.24, 8.08, 23.06], [-0.41, 4.61, 23.34], [0.99, 11.89, 23.39], [-1.84, 6.79, 23.62], [4.58, 11.81, 23.68], [1.3, 16.47, 24.0], [2.79, 10.26, 23.98], [-3.1, 7.6, 24.18], [0.64, 13.26, 24.25], [6.59, 10.42, 24.39], [-2.83, 4.36, 24.5], [-6.55, 9.04, 24.66], [2.0, 13.97, 24.74], [-2.73, 9.03, 24.89], [-3.98, 6.55, 25.06], [-0.73, 2.97, 25.29], [-3.62, 10.97, 53.25], [-4.86, 12.57, 51.43], [-3.62, 10.97, 49.61], [-4.84, 12.55, 46.08], [-3.6, 10.94, 44.25], [-4.83, 12.55, 42.43], [-3.6, 10.95, 38.82], [-4.84, 12.55, 36.99], [-3.6, 10.95, 35.16], [-4.83, 12.52, 31.62], [-3.6, 10.92, 29.8], [-4.83, 12.52, 27.95], [3.35, 4.75, 53.25], [2.11, 6.35, 51.43], [3.34, 4.75, 49.61], [2.13, 6.32, 46.08], [3.37, 4.72, 44.25], [2.13, 6.32, 42.43], [3.37, 4.72, 38.82], [2.13, 6.32, 36.99], [3.37, 4.72, 35.16], [2.16, 6.29, 31.65], [3.36, 4.7, 29.79], [2.11, 6.32, 27.99], [0.13, 6.13, 53.25], [-1.11, 7.73, 51.43], [0.13, 6.13, 49.61], [-1.09, 7.71, 46.08], [0.15, 6.1, 44.25], [-1.08, 7.7, 42.43], [0.15, 6.11, 38.82], [-1.09, 7.71, 36.99], [0.15, 6.11, 35.16], [-1.09, 7.7, 31.66], [0.16, 6.11, 29.85], [-1.06, 7.67, 27.98], [-0.41, 9.59, 53.25], [-1.64, 11.19, 51.43], [-0.41, 9.59, 49.61], [-1.62, 11.16, 46.08], [-0.38, 9.56, 44.25], [-1.62, 11.16, 42.43], [-0.38, 9.56, 38.82], [-1.62, 11.17, 36.99], [-0.39, 9.56, 35.16], [-1.62, 11.13, 31.63], [-0.37, 9.53, 29.81], [-1.61, 11.13, 28.0], [-0.94, 13.05, 53.25], [-2.18, 14.65, 51.43], [-0.94, 13.05, 49.61], [-2.16, 14.62, 46.08], [-0.92, 13.02, 44.25], [-2.16, 14.62, 42.43], [-0.92, 13.02, 38.82], [-2.16, 14.62, 36.99], [-0.92, 13.02, 35.16], [-2.15, 14.59, 31.62], [-0.89, 12.99, 29.81], [-2.13, 14.59, 28.01], [-1.48, 16.5, 53.25], [4.79, 8.42, 51.43], [-1.48, 16.51, 49.61], [4.81, 8.4, 46.08], [-1.45, 16.48, 44.25], [4.81, 8.4, 42.43], [-1.46, 16.48, 38.82], [4.81, 8.4, 36.99], [-1.46, 16.48, 35.16], [4.83, 8.37, 31.65], [-1.43, 16.46, 29.81], [4.82, 8.36, 28.01], [2.81, 8.21, 53.25], [1.57, 9.81, 51.43], [2.81, 8.21, 49.61], [1.59, 9.78, 46.08], [2.83, 8.18, 44.25], [1.59, 9.78, 42.43], [2.83, 8.18, 38.82], [1.59, 9.78, 36.99], [2.83, 8.18, 35.16], [1.6, 9.75, 31.65], [2.85, 8.15, 29.83], [1.63, 9.77, 28.01], [2.27, 11.66, 53.25], [1.04, 13.26, 51.43], [2.27, 11.67, 49.61], [1.06, 13.24, 46.08], [2.3, 11.64, 44.25], [1.06, 13.24, 42.43], [2.29, 11.64, 38.82], [1.06, 13.24, 36.99], [2.29, 11.64, 35.16], [1.07, 13.22, 31.66], [2.32, 11.63, 29.84], [1.09, 13.21, 28.0], [1.74, 15.12, 53.25], [0.5, 16.72, 51.43], [1.74, 15.12, 49.61], [0.52, 16.7, 46.08], [1.76, 15.09, 44.25], [0.52, 16.69, 42.43], [1.76, 15.1, 38.82], [0.52, 16.7, 36.99], [1.76, 15.1, 35.16], [0.54, 16.68, 31.64], [1.77, 15.07, 29.83], [0.54, 16.65, 27.97], [-6.3, 8.9, 53.25], [-0.04, 0.82, 51.43], [-6.3, 8.9, 49.61], [-0.01, 0.79, 46.08], [-6.28, 8.87, 44.25], [-0.01, 0.79, 42.43], [-6.28, 8.87, 38.82], [-0.02, 0.79, 36.99], [-6.28, 8.87, 35.16], [0.01, 0.77, 31.62], [-6.26, 8.84, 29.79], [-0.01, 0.76, 27.99], [0.67, 2.67, 53.25], [-0.57, 4.27, 51.43], [0.67, 2.68, 49.61], [-0.55, 4.25, 46.08], [0.69, 2.65, 44.25], [-0.55, 4.25, 42.43], [0.69, 2.65, 38.82], [-0.55, 4.25, 36.99], [0.69, 2.65, 35.16], [-0.52, 4.22, 31.66], [0.71, 2.64, 29.79], [-0.54, 4.27, 28.02], [5.49, 10.28, 53.25], [4.25, 11.88, 51.43], [5.49, 10.28, 49.61], [4.27, 11.85, 46.08], [5.51, 10.25, 44.25], [4.27, 11.85, 42.43], [5.51, 10.26, 38.82], [4.27, 11.86, 36.99], [5.51, 10.26, 35.16], [4.29, 11.82, 31.67], [5.51, 10.23, 29.82], [4.28, 11.84, 28.0], [-2.55, 4.06, 53.25], [-3.79, 5.66, 51.43], [-2.55, 4.06, 49.61], [-3.77, 5.63, 46.08], [-2.52, 4.03, 44.25], [-3.76, 5.63, 42.43], [-2.53, 4.03, 38.82], [-3.77, 5.63, 36.99], [-2.53, 4.03, 35.16], [-3.75, 5.62, 31.64], [-2.5, 3.99, 29.85], [-3.74, 5.58, 28.03], [-3.08, 7.51, 53.25], [-4.32, 9.12, 51.43], [-3.09, 7.52, 49.61], [-4.3, 9.09, 46.08], [-3.06, 7.49, 44.25], [-4.3, 9.09, 42.43], [-3.06, 7.49, 38.82], [-4.3, 9.09, 36.99], [-3.06, 7.49, 35.16], [-4.3, 9.07, 31.63], [-3.04, 7.48, 29.8], [-4.3, 9.06, 27.97]], "largest_force_eV_per_A": 0.072}, "run_times": ["structure search with the learned potential PET-MAD and D3 (360 atoms): 1,030 s on 16 vCPUs (AMD EPYC).", "r²SCAN+rVV10 potentials and edges of a bulk crystal in our DFT code, 2 runs (6 to 32 atoms): 4 to 19 s each on 16 vCPUs (AMD EPYC, Intel Xeon).", "HSE06 band edges of a bulk crystal in our DFT code (32 atoms): 12 s on 60 vCPUs (AMD EPYC).", "HSE06 band edges of a bulk crystal in our DFT code (6 atoms): 31 s on 16 vCPUs (Intel Xeon).", "r²SCAN+rVV10 relaxation of a slab in our DFT code (360 atoms): 3,129 s on 60 vCPUs (Intel Xeon).", "r²SCAN+rVV10 single point of a slab in our DFT code (360 atoms): 497 s on 60 vCPUs (AMD EPYC).", "r²SCAN+rVV10 relaxation of a slab in our DFT code, 2 runs (168 to 192 atoms): 200 to 212 s each on 16 vCPUs (AMD EPYC).", "r²SCAN+rVV10 single point of a slab in our DFT code, 2 runs (168 to 192 atoms): 137 to 287 s each on 16 vCPUs (AMD EPYC)."]}